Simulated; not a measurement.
{"property": "nucleation of a metal on a surface: a small cluster, flat against heaped", "metal": "W", "atoms": 2, "substrate": "TiN(111), with a full layer of F in the places of the next N", "series": ["W clusters on TiN(111), with a full layer of F in the places of the next N, by the number of atoms", "Clusters of 2 atoms on TiN(111), with a full layer of F in the places of the next N, by the metal", "Clusters of 2 W atoms, by the substrate"], "slab": "The slab was cut from the bulk crystal, with 7 atomic layers, of which 4 are Ti. The lowest 3 are held at the bulk's places. A held layer of O covers its back. Its cell has 108 atoms. The full, ordered layer is an idealised ending.", "method": "Plane-wave PAW DFT, with a dipole correction, a 3×3 k-mesh and 0.15 eV of Gaussian smearing, from which the energies are extrapolated to none. r²SCAN+rVV10 (cutoff 570 eV) chose the structures. RPBE (510 eV) and PBEsol (510 eV) relaxed those again wherever they give a value, with no wider search. All are on r²SCAN+rVV10's lattice. In the DFT code each final energy had a search for lower electronic states with collinear spins, which doesn't try every magnetic order. There is no spin–orbit, zero-point or thermal term, and no vibrations were calculated. The free atom is in each method's lowest state, which needn't be the real atom's.", "search": "The learned potentials PET-MAD-S v1.6.0 and PET-OMat-S v1.0.0 (with D3) and a third one relaxed 350 random, grown and altered starts, and any that split or came within 4.3 Å of its periodic image was dropped. r²SCAN+rVV10 at 450 eV on a 2×2 k-mesh shifted off Γ began to relax 18 of their low structures, and went on with 9, of which 5 had the full settings. A potential also chose some of the relaxations' steps, but every structure here ends on DFT's own forces (at most 0.06 eV/Å, or 0.08 in the other relaxed methods).", "definitions": "A cluster is heaped if an atom sits on top of others, or stands over 1.2 Å above one and clearly further from the slab, so an upright one counts. Any other is called flat, and can be tilted, puckered or even three-dimensional. Either may be a saddle. One under which a bond of the slab has parted counts apart, as reacted. Reactions, alloying and defects weren't searched for. But for their difference, the energies are of the lower of flat and heaped, and a positive binding is a gain.", "known_errors": "This method missed our own marks against measurements. In r²SCAN+rVV10, dimers' binding on metals had a median error of 47% (0.09 eV; always guessing the measured median gives 34%), too strong in 6 of 14, with the right sign in 10 of 11 changes over 0.1 eV. Lone atoms' binding, nearly all on metals, had a median error of 26% (0.53 eV; always guessing the measured median gives 15%), too strong in 21 of 26, with the right sign in 48 of 62 changes over 0.1 eV. Whether the flat cluster of six is the lower gave the observed wetting in 50 of 59 pairs, and wrongly said 'wets' in 9 and 'does not wet' in 0, while guessing that metals alone are wetted gets 50. No nitride, silica or passivated face was among these. A search of twice the effort from another seed, on 25 random pairs of this sort, ended over 0.1 eV lower for 8 of 129 structures and as much higher for 1 (by at most 1.2 eV, or 11% of that one's binding against free atoms). It found 6 forms that the first hadn't, and missed 3. With a denser mesh (and a metal one layer thicker) or a wider sheet, the binding per atom of 12 clusters of four against free atoms moved by at most 0.09 eV (2%). Heaped less flat moved by at most 0.11 eV (10% of its mean size), but for one case whose new search missed the lowest heap, by 2.0 eV.", "doubts": ["Some of these results are doubtful; see the notes after them."], "note": "Its flat form's atoms differ in height by 0.9 Å, so that form isn't a level layer.", "energies_eV": {"heaped less flat, for the whole cluster (positive if flat is lower)": {"r²SCAN+rVV10": 0.02, "PBEsol": -0.01}, "binding per atom, against lone adatoms": {"r²SCAN+rVV10": 1.92, "RPBE": 2.21, "PBEsol": 2.74}, "binding of the last atom, against a lone adatom": {"r²SCAN+rVV10": 3.85, "RPBE": 4.41, "PBEsol": 5.47}, "energy per atom over the bulk metal": {"r²SCAN+rVV10": 6.2, "RPBE": 5.42, "PBEsol": 6.33}, "binding per atom, against free atoms": {"r²SCAN+rVV10": 2.15, "RPBE": 2.24, "PBEsol": 2.81}}, "agreement_on_the_sign": {"heaped less flat, for the whole cluster (positive if flat is lower)": "too close to tell, as a value is within 0.05 eV of zero", "binding per atom, against lone adatoms": "all 3 methods agree"}, "changes_of_form": ["In RPBE the flat cluster became heaped."], "reacted_over_the_lowest_intact_in_r²SCAN+rVV10_eV": -4.04, "structures_in_r²SCAN+rVV10": {"surface_cell_ang": [[10.35, 0.0], [-5.17, 8.96]], "flat": {"shape": "a line", "raised_atoms": 0, "distances_between_neighbours_ang": [2.11], "each_atom's_nearest_in_the_slab_ang": ["F 3.58", "F 2.34"], "heights_over_the_clean_slab's_highest_atom_but_H_ang": [3.25, 2.35], "largest_move_of_a_slab_atom_but_H_ang": 0.08, "bader_charge_e": 0.34, "atoms'_Hirshfeld_moments_muB": [2.6, -2.2], "moment_of_the_cell_muB": 0.2, "work_function_eV": 3.97, "binding_within_the_cluster_lifted_off_and_frozen_eV": 3.79, "binding_of_that_frozen_cluster_to_the_slab_eV": 0.51, "distance_to_its_periodic_image_ang": 8.5, "atoms_from_its_middle_ang": ["W -0.41 0.86 0.45", "W 0.41 -0.86 -0.45"], "nearest_slab_atoms_ang": ["F 0.30 -0.78 -2.78"]}, "heaped": {"shape": "a line", "raised_atoms": 1, "distances_between_neighbours_ang": [2.11], "each_atom's_nearest_in_the_slab_ang": ["F 3.80", "F 2.42"], "heights_over_the_clean_slab's_highest_atom_but_H_ang": [3.54, 2.18], "largest_move_of_a_slab_atom_but_H_ang": 0.09, "bader_charge_e": 0.36, "atoms'_Hirshfeld_moments_muB": [2.6, -2.1], "moment_of_the_cell_muB": 0.3, "work_function_eV": 3.94, "binding_within_the_cluster_lifted_off_and_frozen_eV": 3.79, "binding_of_that_frozen_cluster_to_the_slab_eV": 0.49, "distance_to_its_periodic_image_ang": 8.9, "atoms_from_its_middle_ang": ["W -0.27 -0.76 0.68", "W 0.27 0.76 -0.68"], "nearest_slab_atoms_ang": ["F 1.09 0.05 -2.84", "F -1.45 1.53 -2.78", "F 1.07 2.99 -2.81"]}, "reacted": {"shape": "a line", "distances_between_neighbours_ang": [2.43], "each_atom's_nearest_in_the_slab_ang": ["F 1.98, F 1.98", "F 1.88"], "heights_over_the_clean_slab's_highest_atom_but_H_ang": [0.84, 0.85], "slab_bonds_parted": {"F–Ti": 7}, "largest_move_of_a_slab_atom_but_H_ang": 2.57, "bader_charge_e": 0.33, "atoms'_Hirshfeld_moments_muB": [0.0, 0.0], "moment_of_the_cell_muB": 0.2, "work_function_eV": 4.81, "distance_to_its_periodic_image_ang": 8.0, "atoms_from_its_middle_ang": ["W 0.36 1.16 -0.01", "W -0.36 -1.16 0.01"], "nearest_slab_atoms_ang": ["F -0.85 -2.11 1.56", "F 2.33 1.18 0.23", "F -1.44 1.95 0.20", "Ti 0.36 0.19 -2.22", "Ti 0.32 -2.64 -1.96", "Ti -2.10 -1.24 -1.89", "Ti 0.35 3.11 -2.08", "F 2.10 3.39 -0.89", "Ti 2.77 1.56 -1.86", "Ti -2.05 1.70 -1.84", "F 2.19 -2.90 -0.90", "F -0.49 -4.32 -0.89", "F -3.26 0.23 -0.89", "F -3.18 -2.78 -0.90"]}}, "lone_adatom": {"binding_against_the_free_atom_eV": {"r²SCAN+rVV10": 0.23, "RPBE": 0.03, "PBEsol": 0.08}, "in_r²SCAN+rVV10": {"each_atom's_nearest_in_the_slab_ang": ["F 3.10, F 3.15"], "heights_over_the_clean_slab's_highest_atom_but_H_ang": [2.73], "largest_move_of_a_slab_atom_but_H_ang": 0.03, "bader_charge_e": 0.13, "atoms'_Hirshfeld_moments_muB": [5.7], "moment_of_the_cell_muB": 6.0, "work_function_eV": 4.22}}, "free_atom's_unpaired_electrons": {"r²SCAN+rVV10": 6.0, "RPBE": 6.0, "PBEsol": 6.0}, "bulk_metal_cohesive_energy_eV": {"r²SCAN+rVV10": 8.35, "RPBE": 7.66, "PBEsol": 9.14}, "clean_slab_in_r²SCAN+rVV10": {"work_function_eV": 4.28}, "notes_on_the_results": {"doubts": ["With 1 and 2 W a reacted structure lies lower in r²SCAN+rVV10, so the intact ones that the energies use are only metastable."]}, "run_times": ["relaxations with a learned potential, and not DFT, 6 runs (109 to 110 atoms): 1 to 14 s each on one shared H100.", "search for a cluster's structures on the learned potential PET-MAD-S v1.6.0, 2 runs (109 to 110 atoms): 186 to 680 s each on 8 vCPUs (AMD EPYC, Intel Xeon).", "search for a cluster's structures on the learned potential PET-OMat-S v1.0.0, 2 runs (109 to 110 atoms): 235 to 736 s each on 8 vCPUs (AMD EPYC, Intel Xeon).", "r²SCAN+rVV10 points of a first look at a cluster, in the DFT code, 16 runs (109 to 110 atoms): 133 to 862 s each on 16 vCPUs (AMD EPYC, AMD EPYC 9755, Intel Xeon, Intel Xeon 6975P-C).", "r²SCAN+rVV10 points of a first look at a cluster (first steps chosen on PET-MAD-S v1.6.0, corrected to them), in the DFT code, 5 runs (110 atoms): 193 to 597 s each on 16 vCPUs (AMD EPYC, Intel Xeon).", "r²SCAN+rVV10 points of a first look at a cluster (first steps chosen on PET-OMat-S v1.0.0, corrected to them), in the DFT code, 6 runs (109 to 110 atoms): 125 to 225 s each on 16 vCPUs (AMD EPYC 9R45, Intel Xeon, Intel Xeon 6975P-C).", "r²SCAN+rVV10 points that relax a cluster, in the DFT code, 5 runs (110 atoms): 179 to 358 s each on 16 vCPUs (Intel Xeon, Intel Xeon 6975P-C).", "r²SCAN+rVV10 points that relax a cluster (first steps chosen on PET-MAD-S v1.6.0, corrected to them), in the DFT code, 4 runs (110 atoms): 369 to 928 s each on 16 vCPUs (Intel Xeon, Intel Xeon 6975P-C).", "r²SCAN+rVV10 points that relax a cluster, with the search for lower states, in the DFT code, 4 runs (109 to 110 atoms): 529 to 1,339 s each on 32 vCPUs (AMD EPYC, Intel Xeon).", "r²SCAN+rVV10 points that relax a cluster, with the search for lower states (first steps chosen on PET-MAD-S v1.6.0, corrected to them), in the DFT code, 3 runs (110 atoms): 841 to 1,771 s each on 32 vCPUs (AMD EPYC, AMD EPYC 9755, Intel Xeon).", "RPBE points that relax a cluster, with the search for lower states, in the DFT code, 2 runs (109 to 110 atoms): 717 to 1,234 s each on 32 vCPUs (AMD EPYC 9755, Intel Xeon).", "PBEsol points that relax a cluster, with the search for lower states, in the DFT code, 2 runs (109 to 110 atoms): 624 to 1,264 s each on 32 vCPUs (AMD EPYC 9755).", "r²SCAN+rVV10 single points of a cluster lifted off its slab, with the search for lower states, in the DFT code, 2 runs (2 atoms): 170 to 204 s each on 8 vCPUs (AMD EPYC 9755).", "RPBE points that relax a cluster, with the search for lower states (first steps chosen on PET-MAD-S v1.6.0, corrected to them), in the DFT code (110 atoms): 1,535 s on 32 vCPUs (AMD EPYC 9755).", "PBEsol points that relax a cluster, with the search for lower states (first steps chosen on PET-MAD-S v1.6.0, corrected to them), in the DFT code (110 atoms): 372 s on 32 vCPUs (AMD EPYC).", "r²SCAN+rVV10 relaxation of a clean slab (108 atoms): 663 s on 16 vCPUs (AMD EPYC).", "test of whether clusters break a slab's bonds, on the learned potential PET-MAD-S v1.6.0 (112 atoms): 579 s on 4 vCPUs (AMD EPYC).", "test of whether clusters break a slab's bonds, on the learned potential PET-OMat-S v1.0.0 (112 atoms): 275 s on 4 vCPUs (AMD EPYC).", "drawing of a cluster's random starts, 14 runs (109 to 114 atoms): 2 to 3 s each on 4 vCPUs (AMD EPYC, Intel Xeon).", "r²SCAN+rVV10 points that relax a cluster (first steps chosen on PET-OMat-S v1.0.0, corrected to them), in the DFT code (109 atoms): 272 s on 16 vCPUs (Intel Xeon).", "r²SCAN+rVV10 points that relax a cluster, with the search for lower states (first steps chosen on PET-OMat-S v1.0.0, corrected to them), in the DFT code (109 atoms): 786 s on 32 vCPUs (Intel Xeon).", "RPBE relaxation of a clean slab, 2 runs (108 atoms): 31 to 391 s each on 16 vCPUs (AMD EPYC).", "PBEsol relaxation of a clean slab, 2 runs (108 atoms): 29 to 458 s each on 16 vCPUs (AMD EPYC).", "r²SCAN+rVV10 single point of a clean slab, with the search for lower states, in the DFT code (108 atoms): 564 s on 16 vCPUs (AMD EPYC).", "r²SCAN+rVV10 states of a free atom in the DFT code (1 atoms): 43 s on 8 vCPUs (AMD EPYC).", "r²SCAN+rVV10 relaxation of a bulk metal in the DFT code (1 atoms): 11 s on 8 vCPUs (AMD EPYC).", "RPBE single point of a clean slab, with the search for lower states, in the DFT code (108 atoms): 277 s on 16 vCPUs (AMD EPYC).", "RPBE states of a free atom in the DFT code (1 atoms): 16 s on 8 vCPUs (AMD EPYC).", "RPBE relaxation of a bulk metal in the DFT code (1 atoms): 8 s on 8 vCPUs (AMD EPYC).", "PBEsol single point of a clean slab, with the search for lower states, in the DFT code (108 atoms): 286 s on 16 vCPUs (AMD EPYC).", "PBEsol states of a free atom in the DFT code (1 atoms): 14 s on 8 vCPUs (AMD EPYC).", "PBEsol relaxation of a bulk metal in the DFT code (1 atoms): 8 s on 8 vCPUs (AMD EPYC)."]}